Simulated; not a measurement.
{"film": "amorphous In–Ga oxide (In:Ga = 1:1)", "defect": "one H in an oxygen vacancy", "series": "Single H atoms in oxygen vacancies in amorphous In–Ga oxide (In:Ga = 1:1), from site to site", "method": "Plane-wave PAW DFT in our DFT code, at the one k-point (¼, ¼, ¼) and at the film's own fixed lattice. r²SCAN found the structures, with the middle of a smooth cutoff at 330 eV in the searches and then at 540 eV. HSE06, DD-PBE0 and HISS are single points at those structures, at 510 eV. DD-PBE0 has 1/ε∞ = 0.275 of exact exchange, by the film's calculated ε∞, and HISS is a double range-separated hybrid. An even number of electrons was relaxed without spin, and then tested for a lower magnetic state in r²SCAN, but in the hybrids only at saddles with a narrow gap. \"HSE06, relaxed\" is no single point, but has each structure converged again in HSE06. At each charge DFT relaxed starting structures about the site, and for a full shell that stayed there a learned potential proposed more. The lowest form at the site was taken, which needn't be the lowest in the cell. Where hops were searched, it then settled, step by step, into any lower minimum that it reaches with its electrons kept, either over less than 0.2 eV or, if that minimum is no hop away, by a way no higher than its lowest hop. Values are for the settled form unless they say otherwise. Only forms with the H on metal were searched, and a hydroxyl beside trapped electrons may lie lower. Further electrons count as the defect's if a metal within 4.2 Å of the H has a good share of them, so their trap may be a new bond beside it. Some starts at −1 moved metals or an O by 1 to 3 Å to make room for one, and how fast such a form arises is unknown. The learned potential followed up only the first round of those starts, and only where that gave a new or lower form. A hop moves an O or H by over 1.5 Å to another site, or changes what an H is bonded to. It keeps any trapped electrons at every minimum and saddle on its way, and in r²SCAN has a barrier back of at least 0.15 eV. Its barrier is r²SCAN's highest saddle over the start, with no zero-point energy or correction for images. Where it has several, those within 0.1 eV of that one were tested too, and some lower ones, as where its prefactor is large. Its rate adds the waiting time over any of them that lengthens the wait by a quarter or more in some method. An untested one may still be the slowest. A rate is along that one way, and counts no time in any minimum but the start. A hop's end may fall further. A single hop may be undone, so these aren't the activation energies of diffusion. Climbing-image nudged elastic bands (NEBs) ran towards the likeliest neighbouring minima. A saddle was sought at each hump, and any that converged was relaxed down both sides, until saddles, or NEBs with no hump, joined the two ends, or a few rounds had run. The lowest hops found are given, with each sort of end in turn. Rates are from harmonic transition-state theory with quantum modes and no thermal expansion, times Skodje and Truhlar's tunnelling factor for a parabolic barrier. A prefactor is one saddle's rate divided by exp(−barrier/kT), so it includes the zero-point energy, which the barrier leaves out. Every method's rate has r²SCAN's prefactor, in which any other mode within 15 cm⁻¹ of zero counts as 15. The modes are the whole cell's, at the lower cutoff. Structures and charges are r²SCAN's. In, Ga and Zn count as bonded to O within 2.65, 2.35 and 2.5 Å, and to H within 2.45, 2.2 and 2.25. A bond to O is broken or made if it passes that by 0.15 Å on both sides. Coordinates are in Å from the O, the vacant site, the H or the middle of two H.", "film's_making": "The film is modelled by 8 cubic, periodic and stoichiometric cells of 180 atoms, with no surface and no hydrogen of their own. A learned potential cooled each from a melt, at 10 K/ps from 1,900 to 700 K, at no pressure. r²SCAN relaxed the cells to zero pressure, though a cube keeps a shear stress of about 1 GPa, and aged them: it put a vacancy (neutral, and +2) or a proton at each O, or a hydride beside each metal atom, relaxed, undid that and relaxed again, and kept any form that was over 0.04 eV lower with no O–O or metal–metal bond. A wider search can still find lower ones. A sputtered or ALD film isn't made so, and its structure may differ.", "known_errors": "At 34 sites r²SCAN's search was repeated with twice the effort and another seed. Of their 50 lowest barriers, 37 stayed within 0.05 eV. The rest moved by a median of 24%, and three several-fold, mostly as the defect began in another form. At the full cutoff and with opposite finite differences, 12 hops' r²SCAN prefactors moved by 0.08 of a decade (root mean square; 20%), but the harmonic approximation itself wasn't tested. Converged again in cells eight times as large, in r²SCAN at the lower cutoff, 61 barriers moved by 0.10 eV (root mean square; 12% of their mean), and most where the defect rearranges the film widely. Nine more had saddles whose filled level lay over r²SCAN's conduction edge or within 0.3 eV of it, and at least four of those ionised. Even with their electrons kept at the defect, the nine fell by 25% on average (17% in HSE06 at those structures), and two by over 75%. At the same structures, 31 r²SCAN barriers differed in VASP by 0.05 eV (root mean square; 6%). Against the RPA at the same structures, 36 barriers of defects with H were on average 12% lower in r²SCAN, and 7 to 8% in HSE06 and DD-PBE0, while HISS's scattered by 12%. For 24 of bare vacancies, the root mean square difference was 5% in HSE06 and DD-PBE0, 10% in r²SCAN and 14% in HISS.", "lab_check": "We found no measured barrier or rate that is known to be this defect's, so these values are unchecked. Models of films' anneals and transistors' drift that were built on like calculations have missed their tests against measurements.", "cell": {"atoms": "In36 Ga36 O108", "side_Å": 13.31, "film's_density_g/cm³": 6.02}, "site": "cell 4, site 163 (In3), an O that was chosen at random, apart from its cell's others", "charges": [{"charge": "+1", "start": {"vacant_O_site_in_the_perfect_film": {"its_metals_(and_how_many_O_each_has)": "In at 2.05 Å (5 O), In at 2.06 Å (5 O), In at 2.09 Å (5 O)", "Bader_charge_e": -1.26, "electron's_potential_energy_over_the_mean_at_O_eV": 0.25}, "hydrogen_is": "H on metal", "hydrogen": [{"nearest_O_Å": 2.567, "its_metals": "In at 1.87 Å (4 O), In at 1.96 Å (4 O)", "Bader_charge_e": -0.45}]}, "search": "36 relaxations at neighbouring places, 20 NEBs and 31 saddles", "hops": [{"hop": "from H on metal to a hydroxyl", "saddles_on_the_way": 1, "H_moves_Å": [3.13], "film's_change": {"furthest_move": "O by 1.08 Å", "move_over_0.5_Å": "3 O and 1 In", "bonds_broken": "3 In–O and 1 Ga–O", "bonds_made": "1 In–O"}, "saddle": {"its_unstable_mode_moves_most": "H", "hydrogen": [{"nearest_O_Å": 1.528, "its_metals": "In at 1.98 Å (3 O), In at 2.42 Å (4 O)", "Bader_charge_e": -0.12}], "atoms_within_3.5_Å_of_the_moving_H_xyz": "H 0.00 0.00 0.00; O 1.18 0.37 0.90; In -1.29 -1.48 -0.25; In -1.29 1.20 1.67; In -0.86 1.41 -1.84; O -1.99 2.09 -0.13; In 2.50 -1.22 0.84; Ga 1.74 2.16 0.98; O 0.61 0.31 -2.99; O -0.34 -2.42 -1.89; O -1.99 -0.62 2.37; O 1.51 2.66 -0.78; O 0.23 2.50 2.05; O 1.69 -2.93 0.20; O -1.14 -3.03 1.06; Ga 0.77 -1.50 -3.04", "imaginary_wavenumber_cm⁻¹": 1077}, "end": {"hydrogen_is": "a hydroxyl", "hydrogen": [{"nearest_O_Å": 0.968, "next_O_Å": 2.3, "between_those_O_Å": 2.66, "nearest_O's_metals": "Ga at 1.91 Å (4 O), In at 2.13 Å (4 O)", "Bader_charge_e": 0.59}], "trapped_electrons": {"of_the_highest_filled_level": "In with 4 O has 23% (and gains 0.73 e), In with 4 O has 9% (and gains 0.22 e), In with 4 O has 7% (and gains 0.21 e)", "closest_of_those_metals": "In–In at 3.03 Å, against 3.43 in the perfect film"}}, "end_over_the_start_eV": {"r²SCAN": -0.56, "HSE06": -0.63, "DD-PBE0": -0.62, "HISS": -0.51, "HSE06, relaxed": -0.66}, "barrier_eV": {"r²SCAN": 0.85, "HSE06": 0.86, "DD-PBE0": 0.89, "HISS": 1.0, "HSE06, relaxed": 0.86}, "barrier's_range_across_methods": {"eV": 0.15, "percent_of_their_mean": 16}, "zero-point_change_eV": -0.09, "rates": {"100 °C": {"prefactor_THz": 4700.0, "log10_of_the_rate_per_second": {"r²SCAN": 4.1, "HSE06": 4.0, "DD-PBE0": 3.7, "HISS": 2.1, "HSE06, relaxed": 4.1}, "range_in_decades": 2.0, "H's_rate_over_D's": 3.1}, "250 °C": {"prefactor_THz": 2000.0, "log10_of_the_rate_per_second": {"r²SCAN": 7.1, "HSE06": 7.0, "DD-PBE0": 6.7, "HISS": 5.7, "HSE06, relaxed": 7.1}, "range_in_decades": 1.4, "H's_rate_over_D's": 2.0}, "400 °C": {"prefactor_THz": 1400.0, "log10_of_the_rate_per_second": {"r²SCAN": 8.8, "HSE06": 8.7, "DD-PBE0": 8.5, "HISS": 7.7, "HSE06, relaxed": 8.7}, "range_in_decades": 1.1, "H's_rate_over_D's": 1.7}}, "notes": ["Its prefactor is unusually large, as the modes are much softer at the saddle. The harmonic rate may be too high."]}, {"hop": "from H on metal to a hydroxyl", "saddles_on_the_way": 1, "H_moves_Å": [2.99], "film's_change": {"furthest_move": "In by 1.07 Å", "move_over_0.5_Å": "3 In and 1 O", "bonds_broken": "3 In–O and 2 Ga–O", "bonds_made": "1 In–O"}, "saddle": {"its_unstable_mode_moves_most": "H", "hydrogen": [{"nearest_O_Å": 1.489, "its_metals": "In at 2.02 Å (4 O), In at 2.12 Å (4 O)", "Bader_charge_e": -0.1}], "atoms_within_3.5_Å_of_the_moving_H_xyz": "H 0.00 0.00 0.00; O -1.09 0.72 -0.72; In 0.27 -1.66 1.12; In 1.52 1.47 0.14; In -2.28 0.73 1.15; O 0.09 2.09 1.65; O -1.63 -1.07 1.90; In -1.35 -0.26 -2.57; O 2.70 0.29 -1.25; O 1.70 -2.51 -0.20; O -0.79 -2.23 -2.11; O 1.17 2.79 -1.41; Ga 2.72 -1.52 -1.36", "imaginary_wavenumber_cm⁻¹": 1202}, "end": {"hydrogen_is": "a hydroxyl", "hydrogen": [{"nearest_O_Å": 1.004, "next_O_Å": 1.68, "between_those_O_Å": 2.67, "nearest_O's_metals": "In at 2.13 Å (6 O), In at 2.27 Å (6 O), In at 2.39 Å (6 O)", "Bader_charge_e": 0.62}], "trapped_electrons": {"of_the_highest_filled_level": "In with 3 O has 21% (and gains 0.63 e), In with 4 O has 14% (and gains 0.42 e)", "closest_of_those_metals": "In–In at 2.97 Å, against 3.60 in the perfect film"}}, "end_over_the_start_eV": {"r²SCAN": -0.22, "HSE06": -0.32, "DD-PBE0": -0.29, "HISS": -0.17, "HSE06, relaxed": -0.34}, "barrier_eV": {"r²SCAN": 1.23, "HSE06": 1.3, "DD-PBE0": 1.36, "HISS": 1.6, "HSE06, relaxed": 1.3}, "barrier's_range_across_methods": {"eV": 0.37, "percent_of_their_mean": 28}, "zero-point_change_eV": -0.09, "rates": {"100 °C": {"prefactor_THz": 910.0, "log10_of_the_rate_per_second": {"r²SCAN": -1.6, "HSE06": -2.7, "DD-PBE0": -3.4, "HISS": -6.7, "HSE06, relaxed": -2.6}, "range_in_decades": 5.1, "H's_rate_over_D's": 3.3}, "250 °C": {"prefactor_THz": 310.0, "log10_of_the_rate_per_second": {"r²SCAN": 2.7, "HSE06": 1.9, "DD-PBE0": 1.4, "HISS": -0.9, "HSE06, relaxed": 2.0}, "range_in_decades": 3.6, "H's_rate_over_D's": 2.1}, "400 °C": {"prefactor_THz": 210.0, "log10_of_the_rate_per_second": {"r²SCAN": 5.1, "HSE06": 4.5, "DD-PBE0": 4.1, "HISS": 2.3, "HSE06, relaxed": 4.6}, "range_in_decades": 2.8, "H's_rate_over_D's": 1.7}}}, {"hop": "H moves among the metals", "saddles_on_the_way": 1, "H_moves_Å": [4.52], "film's_change": {"furthest_move": "O by 1.94 Å", "move_over_0.5_Å": "3 O and 2 In", "bonds_broken": "2 In–O and 1 Ga–O", "bonds_made": "2 In–O"}, "saddle": {"its_unstable_mode_moves_most": "H", "hydrogen": [{"nearest_O_Å": 2.29, "its_metals": "In at 1.78 Å (4 O), In at 2.19 Å (4 O)", "Bader_charge_e": -0.4}], "atoms_within_3.5_Å_of_the_moving_H_xyz": "H 0.00 0.00 0.00; In -0.71 1.64 -0.01; In 2.06 -0.04 -0.74; O 0.11 -1.14 1.98; O 1.32 1.87 -0.83; O -1.58 -1.90 -0.33; In 0.31 -2.54 0.40; O -2.40 0.58 0.99; O 1.44 -1.90 -1.20; Ga -1.63 -0.52 2.23; In -2.16 -0.62 -1.81; O -1.71 1.47 -1.84", "imaginary_wavenumber_cm⁻¹": 98}, "end": {"hydrogen_is": "H on metal", "hydrogen": [{"nearest_O_Å": 2.486, "its_metals": "In at 1.72 Å (4 O)", "Bader_charge_e": -0.32}]}, "end_over_the_start_eV": {"r²SCAN": 0.87, "HSE06": 0.74, "DD-PBE0": 0.72, "HISS": 0.65, "HSE06, relaxed": 0.72}, "barrier_eV": {"r²SCAN": 1.74, "HSE06": 1.62, "DD-PBE0": 1.6, "HISS": 1.54, "HSE06, relaxed": 1.61}, "barrier's_range_across_methods": {"eV": 0.2, "percent_of_their_mean": 12}, "zero-point_change_eV": 0.05, "rates": {"100 °C": {"prefactor_THz": 2.7, "log10_of_the_rate_per_second": {"r²SCAN": -11.0, "HSE06": -9.4, "DD-PBE0": -9.1, "HISS": -8.4, "HSE06, relaxed": -9.3}, "range_in_decades": 2.7, "H's_rate_over_D's": 1.0}, "250 °C": {"prefactor_THz": 3.9, "log10_of_the_rate_per_second": {"r²SCAN": -4.1, "HSE06": -3.0, "DD-PBE0": -2.8, "HISS": -2.2, "HSE06, relaxed": -2.9}, "range_in_decades": 1.9, "H's_rate_over_D's": 1.0}, "400 °C": {"prefactor_THz": 4.6, "log10_of_the_rate_per_second": {"r²SCAN": -0.3, "HSE06": 0.6, "DD-PBE0": 0.7, "HISS": 1.1, "HSE06, relaxed": 0.6}, "range_in_decades": 1.5, "H's_rate_over_D's": 1.0}}}]}], "note_on_the_runs": "A run of rough relaxations has up to four, with the time of all and the steps of the longest.", "run_times": ["rough r²SCAN relaxations of a search, in our DFT code, 9 runs (180 atoms): 280 to 749 s each on 8 vCPUs (AMD EPYC).", "rough r²SCAN bands, with their saddles and descents, in our DFT code, 20 runs (180 atoms): 682 to 3,061 s each on 8 vCPUs (AMD EPYC).", "r²SCAN saddle search and single point, in our DFT code, 3 runs (180 atoms): 319 to 438 s each on 8 vCPUs (AMD EPYC).", "single points in HSE06, DD-PBE0, HISS, with the search for lower states, in our DFT code, 6 runs (180 atoms): 42 to 55 s each on one H200.", "HSE06 saddle search and single point, in our DFT code, 3 runs (180 atoms): 31 to 33 s each on one H200.", "r²SCAN relaxation and single point, in our DFT code, 3 runs (180 atoms): 361 to 427 s each on 8 vCPUs (AMD EPYC).", "HSE06 relaxation and single point, in our DFT code, 3 runs (180 atoms): 22 to 24 s each on one H200.", "the whole cell's rough r²SCAN force constants, by finite differences, in our DFT code, 4 runs (180 atoms): 210 to 219 s each on one H200."]}